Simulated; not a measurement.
{"material": "Fm-3m CaTe(100) on I-42m Cu₂ZnGeS₄(001)", "family": "junctions of semiconductors and insulators", "design": {"substrate": "Cu2ZnGeS4", "film": "CaTe", "fit": 1}, "method": "One abrupt interface between two stoichiometric slabs in vacuum, at 0 K, with the film strained to the substrate. Indices are on the axes of each space group's standard setting. Each crystal was relaxed beforehand in r²SCAN+rVV10 in VASP. The learned potential PET-MAD ranked its faces and endings, and with D3 chose the arrangement, and but for magnetic metals and some other magnets set the film's thinning and inner displacements and each slab's far face, which DFT holds as they are. r²SCAN+rVV10 in our DFT code (PAW, 480 eV, dipole correction) relaxed up to 6 Å on each side of the interface, and the same atoms of each slab alone, for up to three pairs of endings. The values are those of the pair with the highest work of separation less the cost of its two cuts, which is the potential's less what the bare slabs gain in DFT. Band edges are those of the unstrained bulk crystals in HSE06, plus any spin–orbit shift from r²SCAN in VASP, lined up by the atoms' potentials in each slab's middle, and followed to the interface along any field there.", "check_against_measurements": {"summary": "The valence offsets were compared with published measurements on 103 pairs, whatever face was measured, and the conduction offsets on 40, many of them derived from measured gaps. They were 0.91 and 0.93 eV off (root mean square). Half of the valence offsets were within 0.38 eV, but 19 missed by over 1 eV, and the worst by 3.9 eV. Sorted afterwards, those with a face that is said to be made neutral by a partly filled plane, or with a warning of a field, did no better than predicting no change, and those with a gap of over 6 eV were about 1.2 eV off. The work and the dipole are unchecked. About a fifth of the library was added after this comparison: most of its magnets, ordered alloys and semimetals, every crystal of over 24 atoms, and those with Pr, Nd or a noble gas.", "properties": {"valence offset": {"bar": "missed, with a mean error in a change of 0.92 eV, against a bar of 0.35 and 1.76 for predicting no change", "least_change_taken_as_resolved": "0.95 eV"}, "conduction offset": {"bar": "missed, with a mean error in a change of 0.70 eV, against a bar of 0.35 and 1.42 for predicting no change", "least_change_taken_as_resolved": "0.95 eV"}}}, "warnings": ["Nothing tests how far the two crystals would react in time, or whether this interface could be grown. Other faces, endings or oxygen contents can give very different values."], "caution": "Some of these results are doubtful; see the notes after them.", "substrate": {"formula": "Cu2ZnGeS4", "space_group": "I-42m", "lattice_lengths_A": [5.262, 5.262, 10.58], "face": "(001)", "cells_in_the_ending": 1, "outer_planes_before_relaxing": "Cu, S₂ at 1.3 Å, ZnGe at 2.6 Å (the cut goes through a plane of Cu₂, and leaves it partly filled, with Cu)", "on_the_relaxed_bare_face": "each element's outermost atom lies at a depth of 0.0 Å for Cu, 0.3 Å for S, 1.6 Å for Zn and 1.7 Å for Ge", "hse06_gap_eV": 1.66, "r2scan_rvv10_gap_without_spin_orbit_coupling_eV": 0.8, "spin_orbit_coupling_included": true, "bare_ionisation_energy_eV": 5.41, "bare_electron_affinity_eV": 3.75}, "film": {"formula": "CaTe", "space_group": "Fm-3m", "lattice_lengths_A": [6.36, 6.36, 6.36], "face": "(100)", "cells_in_the_ending": 1, "outer_planes_before_relaxing": "CaTe, CaTe at 3.2 Å", "on_the_relaxed_bare_face": "each element's outermost atom lies at a depth of 0.0 Å for Te and 0.2 Å for Ca", "note": "The lattice lengths are the unstrained crystal's, and the bare levels the strained film's.", "hse06_gap_eV": 2.02, "r2scan_rvv10_gap_without_spin_orbit_coupling_eV": 1.9, "spin_orbit_coupling_included": true, "bare_ionisation_energy_eV": 4.76, "bare_electron_affinity_eV": 2.73}, "fit": "5 cells of CaTe(100) on 4 of Cu₂ZnGeS₄(001), with [031] along [100], in 110.8 Å² and 220 atoms; the film is strained by +4.7% and +4.7% in the plane and −1.6% along its normal", "values": {"valence_offset_eV": -0.05, "conduction_offset_eV": 0.31, "work_of_separation_J_per_m2": 0.55, "shortest_distance_across_A": 2.55, "interface_dipole_eV": -0.71, "alignment": "between types I and II, as the two valence edges are nearly level"}, "standard_errors": {}, "definitions": {"valence_offset_eV": "The film's valence edge less the substrate's.", "conduction_offset_eV": "The film's conduction edge less the substrate's.", "work_of_separation_J_per_m2": "The energy to part the interface into two relaxed slabs, with the film still strained.", "shortest_distance_across_A": "The shortest distance between an atom of the substrate and one of the film.", "interface_dipole_eV": "How far joining raises the film's levels against the substrate's, from where a common vacuum level puts them."}, "search": ["the learned potential PET-MAD, with D3's dispersion, relaxed 32 placings, and has a work of separation of 0.58 J/m² for this one", "Cu₂ZnGeS₄ ends, before relaxing and in one cell of its face, in Cu, S₂ at 1.3 Å, ZnGe at 2.6 Å (the cut goes through a plane of Cu₂, and leaves it partly filled, with Cu)", "CaTe ends, before relaxing and in one cell of its face, in CaTe, CaTe at 3.2 Å"], "other_endings": [], "bonding": "shortest distance across 2.55 Å (Te–Cu, the film's atom first); contacts within 1.17 times their covalent radii and 0.7 Å of both atoms' shortest: Te–Cu 3.6 per nm² at 2.55–2.57 Å, Ca–Cu 3.6 per nm² at 3.02–3.08 Å, Ca–S 3.6 per nm² at 3.14–3.29 Å", "structure": {"cell_A": [[10.525, 0.0, 0.0], [0.0, 10.525, 0.0], [0.0, 0.0, 56.0]], "symbols": "Cu S S Zn Ge S S Cu Cu S S Zn Ge S S Cu Cu S S Zn Ge S S Cu Cu S S Zn Ge S S Cu Cu S S Zn Ge S S Cu Cu S S Zn Ge S S Cu Cu S S Zn Ge S S Cu Cu S S Zn Ge S S Cu Cu S S Zn Ge S S Cu Cu S S Zn Ge S S Cu Cu S S Zn Ge S S Cu Cu S S Zn Ge S S Cu Cu S S Zn Ge S S Cu Cu S S Zn Ge S S Cu Cu S S Zn Ge S S Cu Cu S S Zn Ge S S Cu Cu S S Zn Ge S S Cu Cu S S Zn Ge S S Cu Cu S S Zn Ge S S Cu Cu S S Zn Ge S S Cu Ca Te Ca Te Ca Te Ca Te Ca Te Ca Te Ca Te Ca Te Ca Te Ca Te Ca Te Ca Te Ca Te Ca Te Ca Te Ca Te Ca Te Ca Te Ca Te Ca Te Ca Te Ca Te Ca Te Ca Te Ca Te Ca Te Ca Te Ca Te Ca Te Ca Te", "substrate_atoms": 160, "positions_from_the_learned_potential_A": [[2.62, 0.0, 6.53], [1.22, 1.54, 6.79], [4.03, 3.74, 6.79], [10.52, 0.0, 8.12], [2.63, 2.63, 8.16], [1.36, 3.93, 9.52], [3.9, 1.35, 9.52], [0.0, 2.63, 10.79], [2.63, 0.0, 10.82], [3.99, 3.99, 12.11], [1.28, 1.28, 12.11], [2.63, 2.63, 13.46], [0.0, 0.0, 13.46], [3.99, 1.28, 14.8], [1.28, 3.99, 14.8], [2.63, 0.0, 16.1], [0.0, 2.63, 16.1], [1.36, 1.36, 17.4], [3.91, 3.91, 17.4], [0.0, 0.0, 18.75], [2.63, 2.63, 18.75], [1.36, 3.91, 20.09], [3.91, 1.36, 20.09], [0.0, 2.63, 21.39], [2.63, 0.0, 21.39], [3.99, 3.99, 22.69], [1.28, 1.28, 22.69], [2.63, 2.63, 24.04], [0.0, 0.0, 24.04], [3.99, 1.28, 25.38], [1.28, 3.99, 25.38], [2.73, 10.42, 26.67], [0.0, 2.63, 26.69], [1.39, 1.28, 27.88], [3.94, 3.9, 28.0], [10.51, 0.04, 29.27], [2.64, 2.55, 29.23], [1.24, 3.67, 30.51], [3.92, 1.44, 30.72], [2.35, 5.23, 31.6], [2.62, 5.27, 6.53], [1.22, 6.8, 6.79], [4.03, 9.0, 6.79], [10.52, 5.27, 8.12], [2.63, 7.9, 8.16], [1.36, 9.19, 9.52], [3.9, 6.61, 9.52], [0.0, 7.89, 10.79], [2.63, 5.27, 10.82], [3.99, 9.25, 12.11], [1.28, 6.54, 12.11], [2.63, 7.89, 13.46], [0.0, 5.26, 13.46], [3.99, 6.54, 14.8], [1.28, 9.25, 14.8], [2.63, 5.26, 16.1], [0.0, 7.89, 16.1], [1.36, 6.62, 17.4], [3.91, 9.17, 17.4], [0.0, 5.26, 18.75], [2.63, 7.89, 18.75], [1.36, 9.17, 20.09], [3.91, 6.62, 20.09], [0.0, 7.89, 21.39], [2.63, 5.26, 21.39], [3.99, 9.25, 22.69], [1.28, 6.54, 22.69], [2.63, 7.89, 24.04], [0.0, 5.26, 24.04], [3.99, 6.54, 25.38], [1.28, 9.25, 25.38], [2.66, 5.23, 26.68], [0.0, 7.89, 26.7], [1.39, 6.6, 27.97], [3.93, 9.14, 28.09], [0.02, 5.21, 29.26], [2.6, 7.85, 29.39], [1.2, 9.08, 30.66], [3.88, 6.59, 30.8], [2.87, 10.24, 31.57], [7.88, 0.0, 6.53], [6.48, 1.54, 6.79], [9.29, 3.74, 6.79], [5.26, 0.0, 8.12], [7.89, 2.63, 8.16], [6.62, 3.93, 9.52], [9.16, 1.35, 9.52], [5.27, 2.63, 10.79], [7.89, 0.0, 10.82], [9.25, 3.99, 12.11], [6.54, 1.28, 12.11], [7.89, 2.63, 13.46], [5.26, 0.0, 13.46], [9.25, 1.28, 14.8], [6.54, 3.99, 14.8], [7.89, 0.0, 16.1], [5.26, 2.63, 16.1], [6.62, 1.36, 17.4], [9.17, 3.91, 17.4], [5.26, 0.0, 18.75], [7.89, 2.63, 18.75], [6.62, 3.91, 20.09], [9.17, 1.36, 20.09], [5.26, 2.63, 21.39], [7.89, 0.0, 21.39], [9.25, 3.99, 22.69], [6.54, 1.28, 22.69], [7.89, 2.63, 24.04], [5.26, 0.0, 24.04], [9.25, 1.28, 25.38], [6.54, 3.99, 25.38], [7.87, 0.02, 26.68], [5.27, 2.63, 26.67], [6.59, 1.35, 27.99], [9.14, 3.97, 27.88], [5.28, 0.02, 29.44], [7.89, 2.7, 29.23], [6.62, 3.81, 30.72], [9.29, 1.59, 30.51], [7.66, 5.54, 31.57], [7.88, 5.27, 6.53], [6.48, 6.8, 6.79], [9.29, 9.0, 6.79], [5.26, 5.27, 8.12], [7.89, 7.9, 8.16], [6.62, 9.19, 9.52], [9.16, 6.61, 9.52], [5.27, 7.89, 10.79], [7.89, 5.27, 10.82], [9.25, 9.25, 12.11], [6.54, 6.54, 12.11], [7.89, 7.89, 13.46], [5.26, 5.26, 13.46], [9.25, 6.54, 14.8], [6.54, 9.25, 14.8], [7.89, 5.26, 16.1], [5.26, 7.89, 16.1], [6.62, 6.62, 17.4], [9.17, 9.17, 17.4], [5.26, 5.26, 18.75], [7.89, 7.89, 18.75], [6.62, 9.17, 20.09], [9.17, 6.62, 20.09], [5.26, 7.89, 21.39], [7.89, 5.26, 21.39], [9.25, 9.25, 22.69], [6.54, 6.54, 22.69], [7.89, 7.89, 24.04], [5.26, 5.26, 24.04], [9.25, 6.54, 25.38], [6.54, 9.25, 25.38], [7.8, 5.35, 26.67], [5.26, 7.89, 26.71], [6.6, 6.64, 28.09], [9.14, 9.18, 27.97], [5.25, 5.23, 29.44], [7.94, 7.92, 29.39], [6.65, 9.19, 30.81], [9.33, 6.69, 30.65], [8.19, 0.03, 31.6], [3.18, 8.95, 49.32], [4.23, 5.79, 49.47], [4.24, 5.78, 46.32], [3.17, 8.95, 46.27], [3.17, 8.95, 43.16], [4.22, 5.79, 43.16], [4.22, 5.79, 40.03], [3.17, 8.95, 40.03], [3.13, 9.0, 36.91], [4.22, 5.84, 36.92], [4.29, 5.87, 33.81], [3.21, 9.05, 33.81], [5.28, 2.63, 49.32], [6.33, 10.0, 49.47], [6.34, 9.99, 46.32], [5.28, 2.63, 46.27], [5.27, 2.63, 43.16], [6.33, 10.0, 43.16], [6.33, 10.0, 40.03], [5.27, 2.63, 40.03], [5.28, 2.63, 36.93], [6.33, 9.95, 36.92], [6.25, 9.91, 33.82], [5.27, 2.63, 33.89], [9.49, 0.53, 49.32], [0.02, 7.9, 49.47], [0.03, 7.89, 46.32], [9.49, 0.53, 46.27], [9.48, 0.53, 43.16], [0.01, 7.89, 43.16], [0.01, 7.89, 40.03], [9.48, 0.53, 40.03], [9.47, 0.46, 36.91], [0.01, 7.89, 36.82], [0.01, 7.89, 33.45], [9.47, 0.38, 33.8], [1.07, 4.74, 49.32], [2.12, 1.58, 49.47], [2.13, 1.57, 46.32], [1.07, 4.74, 46.27], [1.06, 4.74, 43.16], [2.12, 1.58, 43.16], [2.12, 1.58, 40.03], [1.06, 4.74, 40.03], [1.09, 4.8, 36.92], [2.07, 1.62, 36.87], [2.25, 1.79, 33.73], [1.08, 4.88, 33.81], [7.39, 6.84, 49.32], [8.44, 3.69, 49.47], [8.45, 3.68, 46.32], [7.38, 6.84, 46.27], [7.38, 6.84, 43.16], [8.43, 3.68, 43.16], [8.43, 3.68, 40.03], [7.38, 6.84, 40.03], [7.42, 6.78, 36.91], [8.48, 3.64, 36.87], [8.3, 3.47, 33.74], [7.34, 6.74, 33.81]], "relaxed_positions_A": [[2.62, 0.0, 6.53], [1.22, 1.54, 6.79], [4.03, 3.74, 6.79], [10.52, 0.0, 8.12], [2.63, 2.63, 8.16], [1.36, 3.93, 9.52], [3.9, 1.35, 9.52], [0.0, 2.63, 10.79], [2.63, 0.0, 10.82], [3.99, 3.99, 12.11], [1.28, 1.28, 12.11], [2.63, 2.63, 13.46], [0.0, 0.0, 13.46], [3.99, 1.28, 14.8], [1.28, 3.99, 14.8], [2.63, 0.0, 16.1], [0.0, 2.63, 16.1], [1.36, 1.36, 17.4], [3.91, 3.91, 17.4], [0.0, 0.0, 18.75], [2.63, 2.63, 18.75], [1.36, 3.91, 20.09], [3.91, 1.36, 20.09], [0.0, 2.63, 21.39], [2.63, 0.0, 21.39], [3.99, 3.99, 22.69], [1.28, 1.28, 22.69], [2.63, 2.63, 24.04], [0.0, 0.0, 24.04], [3.99, 1.28, 25.38], [1.28, 3.99, 25.38], [2.72, 10.44, 26.68], [0.0, 2.63, 26.68], [1.38, 1.29, 27.88], [3.94, 3.91, 27.99], [10.52, 0.04, 29.28], [2.63, 2.57, 29.23], [1.25, 3.69, 30.53], [3.9, 1.45, 30.73], [2.34, 5.27, 31.61], [2.62, 5.27, 6.53], [1.22, 6.8, 6.79], [4.03, 9.0, 6.79], [10.52, 5.27, 8.12], [2.63, 7.9, 8.16], [1.36, 9.19, 9.52], [3.9, 6.61, 9.52], [0.0, 7.89, 10.79], [2.63, 5.27, 10.82], [3.99, 9.25, 12.11], [1.28, 6.54, 12.11], [2.63, 7.89, 13.46], [0.0, 5.26, 13.46], [3.99, 6.54, 14.8], [1.28, 9.25, 14.8], [2.63, 5.26, 16.1], [0.0, 7.89, 16.1], [1.36, 6.62, 17.4], [3.91, 9.17, 17.4], [0.0, 5.26, 18.75], [2.63, 7.89, 18.75], [1.36, 9.17, 20.09], [3.91, 6.62, 20.09], [0.0, 7.89, 21.39], [2.63, 5.26, 21.39], [3.99, 9.25, 22.69], [1.28, 6.54, 22.69], [2.63, 7.89, 24.04], [0.0, 5.26, 24.04], [3.99, 6.54, 25.38], [1.28, 9.25, 25.38], [2.65, 5.24, 26.68], [0.0, 7.89, 26.7], [1.38, 6.6, 27.96], [3.93, 9.14, 28.08], [0.01, 5.22, 29.27], [2.6, 7.85, 29.39], [1.21, 9.08, 30.66], [3.89, 6.59, 30.8], [2.9, 10.23, 31.57], [7.88, 0.0, 6.53], [6.48, 1.54, 6.79], [9.29, 3.74, 6.79], [5.26, 0.0, 8.12], [7.89, 2.63, 8.16], [6.62, 3.93, 9.52], [9.16, 1.35, 9.52], [5.27, 2.63, 10.79], [7.89, 0.0, 10.82], [9.25, 3.99, 12.11], [6.54, 1.28, 12.11], [7.89, 2.63, 13.46], [5.26, 0.0, 13.46], [9.25, 1.28, 14.8], [6.54, 3.99, 14.8], [7.89, 0.0, 16.1], [5.26, 2.63, 16.1], [6.62, 1.36, 17.4], [9.17, 3.91, 17.4], [5.26, 0.0, 18.75], [7.89, 2.63, 18.75], [6.62, 3.91, 20.09], [9.17, 1.36, 20.09], [5.26, 2.63, 21.39], [7.89, 0.0, 21.39], [9.25, 3.99, 22.69], [6.54, 1.28, 22.69], [7.89, 2.63, 24.04], [5.26, 0.0, 24.04], [9.25, 1.28, 25.38], [6.54, 3.99, 25.38], [7.87, 0.02, 26.68], [5.26, 2.63, 26.67], [6.58, 1.35, 27.99], [9.15, 3.97, 27.88], [5.28, 0.03, 29.44], [7.9, 2.69, 29.23], [6.62, 3.81, 30.73], [9.28, 1.58, 30.53], [7.63, 5.56, 31.57], [7.88, 5.27, 6.53], [6.48, 6.8, 6.79], [9.29, 9.0, 6.79], [5.26, 5.27, 8.12], [7.89, 7.9, 8.16], [6.62, 9.19, 9.52], [9.16, 6.61, 9.52], [5.27, 7.89, 10.79], [7.89, 5.27, 10.82], [9.25, 9.25, 12.11], [6.54, 6.54, 12.11], [7.89, 7.89, 13.46], [5.26, 5.26, 13.46], [9.25, 6.54, 14.8], [6.54, 9.25, 14.8], [7.89, 5.26, 16.1], [5.26, 7.89, 16.1], [6.62, 6.62, 17.4], [9.17, 9.17, 17.4], [5.26, 5.26, 18.75], [7.89, 7.89, 18.75], [6.62, 9.17, 20.09], [9.17, 6.62, 20.09], [5.26, 7.89, 21.39], [7.89, 5.26, 21.39], [9.25, 9.25, 22.69], [6.54, 6.54, 22.69], [7.89, 7.89, 24.04], [5.26, 5.26, 24.04], [9.25, 6.54, 25.38], [6.54, 9.25, 25.38], [7.81, 5.35, 26.68], [5.26, 7.89, 26.7], [6.6, 6.65, 28.08], [9.14, 9.18, 27.97], [5.25, 5.23, 29.43], [7.93, 7.93, 29.39], [6.64, 9.19, 30.8], [9.32, 6.7, 30.66], [8.2, -0.01, 31.61], [3.18, 8.95, 49.34], [4.23, 5.79, 49.49], [4.23, 5.78, 46.33], [3.17, 8.95, 46.29], [3.17, 8.94, 43.17], [4.22, 5.79, 43.17], [4.22, 5.79, 40.04], [3.17, 8.94, 40.04], [3.13, 9.0, 36.93], [4.22, 5.84, 36.93], [4.3, 5.86, 33.83], [3.2, 9.04, 33.81], [5.28, 2.63, 49.34], [6.33, 10.0, 49.49], [6.34, 9.99, 46.33], [5.28, 2.63, 46.29], [5.27, 2.63, 43.17], [6.33, 10.0, 43.17], [6.33, 10.0, 40.04], [5.27, 2.63, 40.04], [5.27, 2.63, 36.95], [6.33, 9.95, 36.93], [6.24, 9.92, 33.84], [5.27, 2.63, 33.9], [9.49, 0.53, 49.34], [0.02, 7.89, 49.49], [0.02, 7.89, 46.33], [9.49, 0.53, 46.29], [9.48, 0.52, 43.17], [0.01, 7.89, 43.17], [0.01, 7.89, 40.04], [9.48, 0.52, 40.04], [9.47, 0.46, 36.94], [0.01, 7.89, 36.84], [0.01, 7.89, 33.47], [9.48, 0.38, 33.8], [1.07, 4.74, 49.34], [2.12, 1.58, 49.49], [2.13, 1.57, 46.33], [1.07, 4.74, 46.29], [1.06, 4.73, 43.17], [2.12, 1.58, 43.17], [2.12, 1.58, 40.04], [1.06, 4.73, 40.04], [1.08, 4.8, 36.94], [2.07, 1.61, 36.88], [2.25, 1.79, 33.75], [1.07, 4.87, 33.81], [7.39, 6.84, 49.34], [8.44, 3.68, 49.49], [8.44, 3.68, 46.33], [7.38, 6.84, 46.29], [7.38, 6.84, 43.17], [8.43, 3.68, 43.17], [8.43, 3.68, 40.04], [7.38, 6.84, 40.04], [7.42, 6.78, 36.93], [8.48, 3.64, 36.88], [8.3, 3.47, 33.75], [7.35, 6.74, 33.82]], "largest_force_eV_per_A": 0.021}, "notes_on_the_results": {"known_limit": "Our DFT code often warns that a k-mesh, which is shifted off Γ, lacks the crystal's symmetry. For 107 bulk crystals with that warning, the HSE06 gaps were within 0.1 eV of VASP's. Its effect on the slabs is untested. ", "warnings": ["Cu₂ZnGeS₄'s bare levels, and so the dipole, are those of its partly filled plane, and may be far from a real surface's. So may the line-up, where the crystals hardly bond.", "In the slab of CaTe, the elements' potentials have shifted from the bulk's by amounts that differ by 0.33 eV, and their mean places its edges."]}, "run_times": ["structure search with the learned potential PET-MAD and D3 (220 atoms): 321 s on 16 vCPUs (AMD EPYC).", "r²SCAN+rVV10 potentials and edges of a bulk crystal in our DFT code, 2 runs (2 to 8 atoms): 4 to 7 s each on 16 vCPUs (AMD EPYC).", "HSE06 band edges of a bulk crystal in our DFT code, 2 runs (2 to 8 atoms): 4 to 18 s each on 16 vCPUs (AMD EPYC).", "r²SCAN+rVV10 relaxation of a slab in our DFT code, 3 runs (60 to 220 atoms): 59 to 787 s each on 16 vCPUs (AMD EPYC, Intel Xeon).", "r²SCAN+rVV10 single point of a slab in our DFT code, 3 runs (60 to 220 atoms): 66 to 254 s each on 16 vCPUs (AMD EPYC, Intel Xeon)."]}